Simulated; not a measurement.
{"series": "Adsorption of N2H4 on rutile SnO₂(110)", "what_changes": "how the surface is ended", "about": "These values are gathered from the members' own records, and the series may have further members that aren't given here. A pair of members is compared in the methods that have both. The methods disagree on it if two put it in opposite orders, each by more than any stated margin, and it's otherwise too close to tell if one is within that margin. Signs are counted likewise. A percentage is null where the mean size is within the margin. Agreement between methods doesn't show that they're right.", "quantities": [{"quantity": "adsorption energy, in eV", "methods_and_checks": ["Plane-wave PAW DFT, with one adsorbate in a periodic slab's cell. A learned potential proposed the poses, r²SCAN+rVV10 relaxed the best, and the other functionals took its lowest structure, which they relaxed again on metals and left as it was elsewhere, so another form may be lower in them. Each value is for the lowest structure found in which the adsorbate stays whole, counted from the clean slab and the free adsorbate, and is negative for binding. A member that reacted in every start, or in effect in its lowest structure, is missing. Reactions weren't searched for and no barrier was calculated, so a member with no remark on a lower product may be only metastable too. Members can also differ in their cell, as each one's coverage shows, and unlike surfaces in their slab's thickness and in how fully they're ended."], "members": [{"member": "bare rutile SnO₂(110)", "note": "0.8 per nm²; N bonded to the surface's Sn at 2.36 Å, hydrogen-bonded", "r²SCAN+rVV10": -2.54, "rev-vdW-DF2": -2.25, "RPBE-D3": -1.97, "HSE06-D3": -2.42, "ωB97M-V": -2.55}, {"member": "fluorinated rutile SnO₂(110), with 4.7 terminal F and 4.7 bridging F per nm²", "note": "0.8 per nm²; N bonded to the surface's Sn at 2.28 Å, hydrogen-bonded; its class is unchecked against measurements", "r²SCAN+rVV10": -1.56, "rev-vdW-DF2": -1.46, "RPBE-D3": -1.26, "HSE06-D3": -1.41, "ωB97M-V": -1.41}, {"member": "hydroxylated rutile SnO₂(110), with 4.7 terminal OH and 4.7 bridging OH per nm²", "note": "0.8 per nm²; hydrogen-bonded; its class is unchecked against measurements", "r²SCAN+rVV10": -0.69, "rev-vdW-DF2": -0.68, "RPBE-D3": -0.63, "HSE06-D3": -0.7, "ωB97M-V": -0.6}], "agreement": {"margin": 0.05, "all methods": {"on_each_member's_sign": {"agree": 3, "disagree": 0}, "on_each_pair's_order": {"agree": 3, "disagree": 0}}, "rev-vdW-DF2 against r²SCAN+rVV10": {"on_each_member's_sign": {"agree": 3, "disagree": 0}, "on_each_pair's_order": {"agree": 3, "disagree": 0}, "mean_difference": 0.133, "mean_absolute_difference_as_percent_of_the_mean_size": 8.4, "mean_absolute_difference_in_changes_between_members_as_percent_of_their_mean_size": 15.1}, "RPBE-D3 against r²SCAN+rVV10": {"on_each_member's_sign": {"agree": 3, "disagree": 0}, "on_each_pair's_order": {"agree": 3, "disagree": 0}, "mean_difference": 0.31, "mean_absolute_difference_as_percent_of_the_mean_size": 19.4, "mean_absolute_difference_in_changes_between_members_as_percent_of_their_mean_size": 27.6}, "HSE06-D3 against r²SCAN+rVV10": {"on_each_member's_sign": {"agree": 3, "disagree": 0}, "on_each_pair's_order": {"agree": 3, "disagree": 0}, "mean_difference": 0.0867, "mean_absolute_difference_as_percent_of_the_mean_size": 5.8, "mean_absolute_difference_in_changes_between_members_as_percent_of_their_mean_size": 8.6}, "ωB97M-V against r²SCAN+rVV10": {"on_each_member's_sign": {"agree": 3, "disagree": 0}, "on_each_pair's_order": {"agree": 3, "disagree": 0}, "mean_difference": 0.0767, "mean_absolute_difference_as_percent_of_the_mean_size": 5.2, "mean_absolute_difference_in_changes_between_members_as_percent_of_their_mean_size": 8.6}}}]}